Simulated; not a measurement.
{"series": "The wires of W2N (fcc metal with ordered N in half of its octahedral holes) along [100]", "what_changes": "the diameter, and with it the cross-section's shape and any surplus element", "about": "These values are gathered from the members' own records, and the series may have further members that aren't given here. A pair of members is compared in the methods that have both. The methods disagree on it if two put it in opposite orders, each by more than any stated margin, and it's otherwise too close to tell if one is within that margin. Signs are counted likewise. A percentage is null where the mean size is within the margin. Agreement between methods doesn't show that they're right.", "quantities": [{"quantity": "the ballistic conductance per area along [100], in 1/(fΩ m²)"}, {"quantity": "the excess energy over the bulk and any surplus element, for the nominal surface, in J/m²", "methods_and_checks": [{"for": ["0.46 nm, of W4N2", "0.80 nm, of W12N6", "0.93 nm, of W16N8"], "about": "Plane-wave DFT in VASP, for perfect, free-standing cuts through the crystal, relaxed in r²SCAN in their shortest repeat, and scaled to each other method's lattice. PBEsol+SOC has spin–orbit coupling. Sizes are nominal. The ballistic conductance counts the open channels at 300 K, and isn't a resistivity. It hasn't been checked against measurements."}, {"for": ["0.57 nm, of W6N3"], "about": "Plane-wave DFT in VASP, for perfect, free-standing cuts through the crystal, relaxed in r²SCAN in their shortest repeat, and scaled to each other method's lattice. Sizes are nominal. The ballistic conductance counts the open channels at 300 K, and isn't a resistivity. It hasn't been checked against measurements."}], "members": [{"member": "0.46 nm, of W4N2", "note": "It has moments in r²SCAN, unlike the bulk in these runs. r²SCAN tends to overestimate a metal's moments, so they may be too large or spurious. In r²SCAN two starts ended in different states of the spins, and this is the lowest that we found. PBEsol's state has some spin, which PBEsol+SOC leaves out, so their difference needn't have the size, or even the sign, of spin–orbit coupling's own effect. In PBEsol and RPBE two starts ended in different states of the spins. ", "r²SCAN": 2.65, "PBEsol": 2.86, "RPBE": 2.21}, {"member": "0.57 nm, of W6N3", "note": "An atom moved by 0.8 Å from the ideal cut, so this has partly rebuilt itself, and may no longer have the named faces or the crystal's packing. It has moments in r²SCAN, unlike the bulk in these runs. r²SCAN tends to overestimate a metal's moments, so they may be too large or spurious. In r²SCAN it has a gap, so only thermal carriers conduct, and their number is very unsure, as these functionals usually underestimate gaps. The work function is then counted from within that gap. In RPBE the conductance changes by over half within 0.1 eV of the chemical potential, so a small error in the levels would move it much.", "r²SCAN": 2.46, "PBEsol": 2.68, "RPBE": 2.03}, {"member": "0.80 nm, of W12N6", "note": "An atom moved by 1.0 Å from the ideal cut, so this has partly rebuilt itself, and may no longer have the named faces or the crystal's packing.", "r²SCAN": 2.36, "PBEsol": 2.58, "RPBE": 1.93}, {"member": "0.93 nm, of W16N8", "r²SCAN": 2.62, "PBEsol": 2.81, "RPBE": 2.17}], "agreement": {"margin": 0.03, "all methods": {"on_each_member's_sign": {"agree": 4, "disagree": 0}, "on_each_pair's_order": {"agree": 5, "disagree": 0, "too_close_to_tell": 1}}, "PBEsol against r²SCAN": {"on_each_member's_sign": {"agree": 4, "disagree": 0}, "on_each_pair's_order": {"agree": 5, "disagree": 0, "too_close_to_tell": 1}, "mean_difference": 0.21, "mean_absolute_difference_as_percent_of_the_mean_size": 8.3, "mean_absolute_difference_in_changes_between_members_as_percent_of_their_mean_size": 9.7}, "RPBE against r²SCAN": {"on_each_member's_sign": {"agree": 4, "disagree": 0}, "on_each_pair's_order": {"agree": 5, "disagree": 0, "too_close_to_tell": 1}, "mean_difference": -0.438, "mean_absolute_difference_as_percent_of_the_mean_size": 17.3, "mean_absolute_difference_in_changes_between_members_as_percent_of_their_mean_size": 6.8}}}]}